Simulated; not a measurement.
{"formula": "Y3CrSe6", "space_group": "Pnnm", "property": "magnetic ground state among collinear orders", "method": {"name": "r²SCAN", "program": "dft", "known_error": "On insulators without a U in our tests, it told rightly whether a magnet has a net moment or is an antiferromagnet in 124 of 135, missed measured ordered moments by 0.4 μB on average, and gave an order to 9 of 22 that really have none. Its competing phases and elements may have used any of our builds. Put on one zero, their energies agreed within 0.13 meV per atom in nine of ten, but about one magnetic run in fifty ended in another state."}, "notes": ["The moments are spins alone, and a site's is that within a sphere whose radius is about 0.4 of its atom's shortest bond.", "A label such as Cr1 counts that element's sites, in the structure's order."], "caution": "Some of these results are doubtful; see the notes after them.", "structure": {"cell": {"a": 13.94, "b": 16.79, "c": 3.93}, "sites": [["Y", "4g", 0.2436, 0.0979, 0], ["Y", "4g", 0.3183, 0.8524, 0], ["Y", "4g", 0.4507, 0.2776, 0], ["Cr", "2a", 0, 0, 0], ["Cr", "2c", 0, 0.5, 0], ["Se", "4g", 0.1048, 0.2462, 0], ["Se", "4g", 0.1195, 0.8903, 0], ["Se", "4g", 0.1812, 0.4799, 0], ["Se", "4g", 0.1889, 0.7101, 0], ["Se", "4g", 0.4175, 0.5766, 0], ["Se", "4g", 0.4788, 0.0981, 0]], "relaxed_in": "r²SCAN", "starting_structure": "a guess, made by putting other elements into another crystal's structure, and relaxing or resizing it with learned potentials"}, "values": {"magnetic_order": "ferromagnetic", "kind_of_order_is_decided_in_this_method": false, "net_moment_μB_per_formula_unit": 3.0, "magnetisation_T": 0.15, "site_moments_μB": {"Cr1": 2.9, "Cr2": 2.94, "Se3": -0.03, "Se5": -0.07, "Se6": -0.07}, "list_of_orders": [{"order": "parallel spins", "energy_meV_per_magnetic_atom": 0}, {"order": "spins opposed in none of the Cr1–Cr1 pairs at 3.93 Å, none of the Cr1–Cr2 pairs at 7.24 Å and half at 8.40 Å", "energy_meV_per_magnetic_atom": 0.1}, {"order": "spins opposed in none of the Cr1–Cr1 pairs at 3.93 Å, none of the Cr1–Cr2 pairs at 7.24 Å and all at 8.40 Å", "energy_meV_per_magnetic_atom": 0.3}, {"order": "spins opposed in all of the Cr1–Cr1 pairs at 3.93 Å, half of the Cr1–Cr2 pairs at 7.24 Å and none at 8.40 Å", "energy_meV_per_magnetic_atom": 30}]}, "ground_state": {"method": "r²SCAN", "program": "dft", "energy_above_hull_meV_per_atom": 22}, "notes_on_the_results": {"notes": ["By their coarse meshes of k-points, the list's energies can be several meV off.", "The magnetic order is undecided, since the lowest states are too close to rank with confidence. One of them has opposed spins and no net moment, and the values are for another.", "This is the lowest state found from 13 collinear starts. The list's distances and energies, per Cr, are from rougher runs with fewer k-points, on the structure relaxed from parallel spins. With the full k-points, and relaxed only where that promised a gain, the best other state of short period (spins opposed in none of the Cr1–Cr1 pairs at 3.93 Å, none of Cr1–Cr2 at 7.24 Å and all at 8.40 Å) lies 0.3 meV per Cr higher. An order that turns over less often, as with two layers up and two down, or unevenly, as with one spin in four, lies closer to parallel spins, at +0.2 meV per Cr with the full k-points, but isn't counted as the best other state. The gap depends on the order: in r²SCAN and on the same k-points, another state, with opposed spins and no net moment, has a gap that is 0.08 eV wider. The list leaves out further states, from +1.7 up.", "Without a U, the gap in r²SCAN of a compound with moments on an open d shell can be several times too narrow."]}}